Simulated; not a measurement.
{"title": "Electromigration barriers: the divacancy in Al3Ta", "crystal": {"formula": "Al3Ta", "structure": "D022", "space group": "I4/mmm (139)", "r²SCAN conventional cell's edges in Å, and its angles": [3.835, 3.835, 8.504, 90.0, 90.0, 90.0]}, "method": "Plane-wave PAW DFT in our DFT code, in a periodic cell of 108 sites, at the perfect crystal's lattice at 0 K, with no spin–orbit coupling or zero-point energy. The learned potential PET-MAD proposed the starting structures, and gives none of the values. Structures and vibrations are r²SCAN's, without spin, with 0.25 eV of Gaussian smearing and k-points about 0.25 Å⁻¹ apart. Energies are single points on an interpolated mesh that is three times as fine, extrapolated from 0.15 eV of smearing to none, each with a search for lower electronic and magnetic states at 0.39 Å⁻¹. PBEsol and RPBE take those structures, scaled to their own volumes of the crystal. The smooth cutoff's middle is 360 eV in r²SCAN and 360 eV in the others. Each energy is corrected to zero pressure, by r²SCAN's stress and bulk modulus. The vibrations of form 2 were run separately, in 2 minutes on an H100, and aren't among its listed runs.", "lab_check": "This method missed its lab check. The main method differed from the measured values of 12 energies of vacancies' formation and migration by 12% on average; 5 elements' activation energies of self-diffusion by 3% on average; 5 elements' diffusion coefficients at high temperatures by a factor of 6.9 on average (all too low); 7 tracers' activation energies in compounds by 27% on average (5 too high); and 4 tracers' diffusion coefficients in compounds by a factor of 110 on average (all too low). Those are in Al, Co, Cu, Mo, MoSi2, Ni2Si, Ni3Al, NiAl, TiAl and W, and we found no firm value for Ru, Rh or Ir. Only the compounds' tracers were outside our limits. Compounds were taken as exactly stoichiometric, though a slight excess of one element can move their energies by more than these misses.", "our_tests": "In r²SCAN, in five or six crystals of high symmetry, cells of over twice the size moved 24 single defects' formation energies by 2% on average (0.13 eV at most), and 10 vacancies' barriers by 2% (0.08 eV). One of those cells' 9 searches for an interstitial missed its lowest form, by 0.2 eV. Denser k-points moved such energies by under 1% on average, and prefactors by up to threefold. A second search, on another potential, repeated 20 of 20 defects' barriers, and VASP's single points differed on 13 by under 1% on average (0.04 eV at most). A search can still miss a lower form or route. ", "about": "As this defect travels it carries 1 Al atom the other way and 1 Ta atom the other way. A migration barrier is the highest saddle of the lowest route found on which the defect advances without end, over the lowest form that has the same atoms, which needn't lie on that route. How much it carries depends on its number too, so the activation energy adds its formation energy, with atoms taken from or given to the bulk. That is an effective energy at 300 °C, with the chemical potentials that the bulk's single defects set at the exact composition. Rates are from classical harmonic transition-state theory, with the forms in equilibrium with each other, and are poor for barriers under about 0.15 eV. All methods use r²SCAN's vibrations of all the free atoms, in which any mode under 1.0 THz counts as that, but for a saddle's unstable one. Diffusion is that of a walk on the listed hops. A hop with no prefactor of its own takes that of r²SCAN's limiting one, and a form with no vibrations of its own takes the entropy of r²SCAN's lowest. The walk's count of parallel paths can be threefold off. The temperatures stand for a working chip, an accelerated test and the hottest step in making its wiring, at zero pressure. The current's force isn't calculated here. Lengths are in Å, volumes in Å³, charges in e and moments in μB. Bader charges are rough, and are left out where the program found their basins unstable.", "search": {"about": "The potential tried hops of near atoms of either element into an empty site, and of two in a chain where one alone fell back. The defect had to stay within about 5 Å across, with at most three further misplaced atoms or empty sites. It sought no saddle over 7 eV. r²SCAN screened the likely hops by single points, and refined the lowest routes by climbing-image elastic bands.", "on the potential": {"forms": 299, "elastic bands": 725}, "in r²SCAN": {"single points": 36, "relaxations": 6, "elastic bands": 5}}, "effective formation energy of its lowest form, eV": {"r²SCAN": 2.91, "PBEsol": 2.79, "RPBE": 2.42, "spread": "0.49 eV, or 18% of their mean size"}, "binding energy of form 1 against its parts far apart (Al vacancy and Ta vacancy), in eV, positive if bound": {"r²SCAN": 0.18, "PBEsol": 0.1, "RPBE": 0.08}, "supercell": [[-11.5058, 0.0, 0.0], [0.0, 11.5058, 0.0], [5.7529, -5.7529, -12.7565]], "perfect crystal, in r²SCAN": {"Al": {"mean Bader charge": 0.44, "mean Bader volume": 12.77}, "Ta": {"mean Bader charge": -1.31, "mean Bader volume": 24.3}}, "forms, with energies over each method's lowest": [{"form": 1, "energy, eV": {"r²SCAN": 0.0, "PBEsol": 0.0, "RPBE": 0.0}, "in r²SCAN": {"parts": [{"part": "Al vacancy", "site's multiplicity and symmetry": "2, 4/mmm", "neighbours": {"Ta": "1 at 2.75, 2 at 2.79", "Al": "4 at 2.79, 4 at 2.82"}, "neighbours in the perfect cell": {"Ta": "4 at 2.71", "Al": "8 at 2.86"}, "neighbours' mean Bader charges": {"Ta": -1.11, "Al": 0.26}}, {"part": "Ta vacancy", "neighbours": {"Al": "2 at 2.56, 1 at 2.57, 4 at 2.85, 4 at 2.88"}, "neighbours in the perfect cell": {"Al": "4 at 2.71, 8 at 2.86"}, "neighbours' mean Bader charges": {"Al": 0.22}}], "the parts' distances from each other": [2.71], "structure": {"elements, in order": "Al80Ta26", "positions": [[-1.9431, 7.6741, -6.3001], [-3.8048, -1.9316, -6.335], [-0.0202, 7.6729, -4.2522], [1.9166, 7.6637, -6.3671], [0.0025, -1.9168, -6.3806], [-7.5451, 7.7579, -4.2523], [-5.7393, 7.64, -6.3353], [-7.6905, -1.9246, -6.3856], [-5.7501, 9.5854, -0.1079], [-3.8049, 9.5741, -2.1694], [-5.7458, 0.0198, -2.1189], [-3.9224, -0.1253, -4.2522], [-1.9149, 0.0149, -6.3677], [-3.8283, 1.9186, -6.3672], [-1.9194, 9.5908, -0.0413], [0.0027, 9.5888, -2.1238], [-1.9147, 0.0148, -2.1366], [0.0088, 0.0102, -4.2523], [1.9208, 0.0084, -6.3722], [0.0004, 1.919, -6.3818], [-9.5924, 9.5894, -0.0128], [-7.6905, 9.5811, -2.1188], [-9.585, 0.0083, -2.1322], [-7.5732, -0.0973, -4.2522], [-5.7458, 0.0198, -6.3855], [-7.6787, 1.9145, -6.3721], [-1.9272, 5.7625, -8.4637], [-0.0041, 5.75, -10.6293], [-1.916, -3.8308, -10.6192], [-5.7541, 1.9218, -0.0132], [-3.8282, 1.9186, -2.1372], [-5.7534, 3.8327, -2.1239], [-3.8375, 3.8556, -4.2528], [-1.924, 3.8388, -6.3717], [-3.8388, 5.7787, -6.3001], [1.9169, 5.7559, -8.5017], [3.8393, 5.7487, -10.6305], [1.9119, -3.8297, -10.6305], [-1.9206, 1.9183, -0.0028], [0.0005, 1.9189, -2.1226], [-1.9242, 3.8388, -2.1327], [0.005, 3.8305, -4.252], [1.9163, 3.8348, -6.3818], [-0.0033, 5.7594, -6.3717], [-5.7557, 5.7547, -8.4638], [-3.8398, 5.7512, -10.6191], [-5.7546, -3.8306, -10.6184], [-9.5875, 1.917, 0.0101], [-7.6787, 1.9144, -2.1322], [-9.5894, 3.8347, -2.1225], [-7.6805, 3.8266, -4.2522], [-5.7536, 3.8329, -6.3805], [-7.6854, 5.75, -6.3677], [-1.9195, -1.9149, -8.4635], [-0.0025, -1.9152, -10.6305], [-1.9135, -0.0041, -10.6305], [-5.7556, 5.7546, -0.0408], [-3.8386, 5.7784, -2.2042], [-5.7391, 7.64, -2.1691], [1.9132, -1.9163, -8.4913], [3.8381, -1.9136, -10.6316], [1.913, -0.0017, -10.6417], [-1.9271, 5.7624, -0.0403], [-0.0034, 5.7593, -2.1327], [-1.9431, 7.6741, -2.2043], [-5.7503, -1.9203, -8.3966], [-3.8399, -1.916, -10.6184], [-5.757, -0.0029, -10.6316], [-9.5888, 5.7558, -0.0029], [-7.6853, 5.75, -2.1366], [-9.5891, 7.6636, -2.1372], [-1.9206, 1.9183, -8.5017], [-0.0016, 1.9224, -10.6426], [-1.9148, 3.8393, -10.6293], [1.9182, 1.9171, -8.5144], [3.8368, 1.9222, -10.6417], [1.913, 3.8369, -10.6426], [-5.7542, 1.922, -8.4914], [-3.8409, 1.9232, -10.6304], [-5.7555, 3.8377, -10.6305], [-3.8446, -3.826, -8.4617], [-0.0021, -3.8341, -8.5083], [3.8368, -3.8291, -8.4944], [-3.8415, -0.0016, -8.4944], [-1.8638, -1.8645, -4.2522], [0.0028, 0.007, -8.5161], [1.9353, -1.9205, -4.2522], [3.84, -0.0048, -8.4984], [-7.6656, -0.005, -0.006], [-5.7498, 1.9, -4.2522], [-3.8365, 3.8373, -8.5083], [-3.8413, -0.0017, -0.01], [-1.9292, 1.9139, -4.2522], [-0.0013, 3.8365, -8.5154], [0.003, 0.0069, 0.0117], [1.9316, 1.9038, -4.2522], [3.8282, 3.8323, -8.516], [-7.6775, 3.8323, 0.0117], [-5.8058, 5.6992, -4.2522], [-3.8364, 3.8372, 0.004], [-1.8911, 5.7265, -4.2522], [-0.0012, 3.8364, 0.011], [1.9215, 5.7646, -4.2522], [-7.6689, 7.6766, -0.0099], [-3.8445, 7.6797, -0.0427], [-0.002, 7.6716, 0.004]]}}}, {"form": 2, "energy, eV": {"r²SCAN": 0.17, "PBEsol": 0.09, "RPBE": 0.09}, "in r²SCAN": {"parts": [{"part": "Al vacancy", "site's multiplicity and symmetry": "2, 4/mmm"}, "Ta vacancy"], "the parts' distances from each other": [4.25], "its vibrations' entropy over form 1's, with thermal expansion, in k": 0.1, "its share of these defects at 300 °C": 0.02}}, {"form": 3, "energy, eV": {"r²SCAN": 0.34, "PBEsol": 0.24, "RPBE": 0.29}, "in r²SCAN": {"parts": [{"part": "Al vacancy", "site's multiplicity and symmetry": "4, -4m2"}, "Ta vacancy"], "the parts' distances from each other": [2.86]}}, {"form": 4, "energy, eV": {"r²SCAN": 1.44, "PBEsol": 1.32, "RPBE": 1.29}, "in r²SCAN": {"parts": ["Ta vacancy", "Ta vacancy", {"part": "Ta on Al's site", "site's multiplicity and symmetry": "2, 4/mmm"}], "the parts' distances from each other, from an antisite's lattice site": [5.42, 2.71, 2.71]}}, {"form": 5, "energy, eV": {"r²SCAN": 1.72, "PBEsol": 1.55, "RPBE": 1.46}, "in r²SCAN": {"parts": ["Ta vacancy", "Ta vacancy", {"part": "Ta on Al's site", "site's multiplicity and symmetry": "4, -4m2"}], "the parts' distances from each other, from an antisite's lattice site": [5.04, 2.86, 2.86]}}, {"form": 6, "energy, eV": {"r²SCAN": 2.59, "PBEsol": 2.33, "RPBE": 2.3}, "in r²SCAN": {"parts": [{"part": "Al vacancy", "site's multiplicity and symmetry": "4, -4m2"}, {"part": "Al vacancy", "site's multiplicity and symmetry": "4, -4m2"}, "Al on Ta's site"], "the parts' distances from each other, from an antisite's lattice site": [5.04, 2.86, 2.86]}}], "hops, with energies likewise": [{"hop": 1, "from form": 1, "to form": 1, "moves": ["Al goes 3.58 Å along about ⟨100⟩, from Al's site to Al's site"], "saddle, eV": {"r²SCAN": 1.49, "PBEsol": 1.35, "RPBE": 1.31}}, {"hop": 2, "from form": 1, "to form": 4, "moves": ["Ta goes 2.75 Å along about ⟨1-10⟩, from Ta's site to Al's site"], "saddle, eV": {"r²SCAN": 2.59, "PBEsol": 2.37, "RPBE": 2.28}, "r²SCAN Vineyard prefactor from form 1, THz": 63.0}, {"hop": 3, "from form": 3, "to form": 6, "moves": ["Al goes 2.84 Å along about ⟨02-1⟩, from Al's site to Ta's site"], "saddle, eV": {"r²SCAN": 2.98, "PBEsol": 2.65, "RPBE": 2.6}}, {"hop": 4, "from form": 3, "to form": 5, "moves": ["Ta goes 2.9 Å along about ⟨021⟩, from Ta's site to Al's site"], "saddle, eV": {"r²SCAN": 3.72, "PBEsol": 3.43, "RPBE": 3.33}, "r²SCAN Vineyard prefactor from form 1, THz": 160.0}], "directions": {"in the basal plane": {"the hops in one period of r²SCAN's route, each in some orientation and sense": [2, 2, 1, 1], "limiting hop": {"r²SCAN": 2, "PBEsol": 2, "RPBE": 2}, "migration barrier, eV": {"r²SCAN": 2.59, "PBEsol": 2.37, "RPBE": 2.28, "spread": "0.31 eV, or 13% of their mean size"}, "activation energy, with its formation, eV": {"r²SCAN": 5.5, "PBEsol": 5.16, "RPBE": 4.7, "spread": "0.80 eV, or 16% of their mean size"}, "r²SCAN migration volume": 2.4, "rates": {"r²SCAN unstable mode, i THz": 1.9, "r²SCAN Vineyard prefactor from form 1, in the fixed cell, THz": 63.0, "prefactor with thermal expansion, as used, THz": 130.0, "log10 of the passages over one such saddle each way, per second, over the number of defects in the lowest form": {"100 °C": {"r²SCAN": -20.8, "PBEsol": -17.9, "RPBE": -16.7, "spread": 4.1}, "300 °C": {"r²SCAN": -8.6, "PBEsol": -6.7, "RPBE": -5.9, "spread": 2.7}, "400 °C": {"r²SCAN": -5.3, "PBEsol": -3.6, "RPBE": -2.9, "spread": 2.4}}}, "log10 of the defect's own diffusion coefficient at 300 °C, in cm²/s": {"r²SCAN": -24.1, "PBEsol": -22.2, "RPBE": -21.4}, "limiting saddle, in r²SCAN": {"moving atoms": [{"element": "Ta", "off the straight line": 0.0, "neighbours": {"Al": "4 at 2.65, 2 at 2.89", "Ta": "2 at 3.03"}, "Bader charge": -0.89, "Bader volume": 26.4, "moment": 0.35}], "structure": {"elements, in order": "Al80Ta26", "positions": [[-1.8856, 7.7248, -6.4908], [-3.8194, -1.9461, -6.3357], [-0.1075, 7.5338, -4.2522], [1.9186, 7.6637, -6.3532], [0.0177, -1.8999, -6.386], [-7.5518, 7.7614, -4.2522], [-5.7244, 7.6546, -6.3357], [-7.6827, -1.927, -6.3784], [-5.7521, 9.5874, -0.1122], [-3.8193, 9.5597, -2.1687], [-5.7435, 0.0123, -2.1259], [-3.9261, -0.1186, -4.2522], [-1.9222, -0.0002, -6.3891], [-3.8284, 1.9167, -6.3532], [-1.9197, 9.6096, -0.0034], [0.0177, 9.6059, -2.1184], [-1.9222, -0.0001, -2.1152], [0.0047, -0.0042, -4.2522], [1.9235, 0.0067, -6.3648], [0.0047, 1.9153, -6.3644], [-9.5912, 9.5908, -0.0187], [-7.6827, 9.5788, -2.1259], [-9.5823, 0.0068, -2.1396], [-7.5925, -0.078, -4.2522], [-5.7435, 0.0123, -6.3785], [-7.6773, 1.9118, -6.3648], [-1.926, 5.7613, -8.5342], [-0.001, 5.7473, -10.6412], [-1.9178, -3.8291, -10.6438], [-5.7555, 1.9207, -0.0186], [-3.8284, 1.9167, -2.1511], [-5.7706, 3.8175, -2.1184], [-3.6987, 3.9428, -4.2522], [-1.9274, 3.8304, -6.3727], [-3.8895, 5.7209, -6.4907], [1.9214, 5.7554, -8.4913], [3.8328, 5.7555, -10.6304], [1.9144, -3.832, -10.6305], [-1.9201, 1.9139, -0.0131], [0.0047, 1.9153, -2.1399], [-1.9273, 3.8305, -2.1317], [-0.0603, 3.8956, -4.2522], [1.92, 3.8306, -6.3644], [0.0048, 5.7627, -6.3726], [-5.7743, 5.7551, -8.5009], [-3.8413, 5.7531, -10.6438], [-5.7593, -3.8278, -10.6288], [-9.5928, 1.9223, -0.0122], [-7.6772, 1.9118, -2.1396], [-9.5858, 3.8307, -2.1399], [-7.6662, 3.8306, -4.2522], [-5.7706, 3.8176, -6.386], [-7.6703, 5.7575, -6.3891], [-1.9198, -1.8962, -8.501], [-0.0046, -1.913, -10.6304], [-1.9201, 0.0026, -10.6305], [-5.7743, 5.755, -0.0034], [-3.8896, 5.7207, -2.0135], [-5.7244, 7.6546, -2.1687], [1.9145, -1.915, -8.4857], [3.8409, -1.9166, -10.6197], [1.9115, 0.0001, -10.6171], [-1.926, 5.7613, 0.0297], [0.0048, 5.7627, -2.1318], [-1.8854, 7.7248, -2.0135], [-5.7522, -1.9183, -8.3922], [-3.8427, -1.9111, -10.6288], [-5.754, -0.0056, -10.6197], [-9.5844, 5.7554, -0.0131], [-7.6703, 5.7575, -2.1152], [-9.5871, 7.6637, -2.1512], [-1.9201, 1.9139, -8.4913], [-0.0064, 1.9251, -10.6321], [-1.912, 3.8363, -10.6412], [1.913, 1.9223, -8.4922], [3.8351, 1.9238, -10.6171], [1.9103, 3.8417, -10.6321], [-5.7555, 1.9208, -8.4857], [-3.8385, 1.9209, -10.6305], [-5.7575, 3.8399, -10.6304], [-3.8488, -3.8217, -8.5042], [-0.0006, -3.8363, -8.5119], [3.8332, -3.825, -8.505], [-3.8456, 0.0021, -8.505], [-1.8901, -1.9324, -4.2522], [0.0071, 0.0098, -8.5193], [1.9085, -1.9396, -4.2522], [3.8386, -0.0033, -8.4916], [-7.6672, -0.0033, -0.0127], [-5.7309, 1.9268, -4.2522], [-3.8342, 3.8359, -8.5119], [-3.8455, 0.0021, 0.0007], [-1.9176, 1.8894, -4.2522], [-0.0139, 3.8492, -8.485], [0.0072, 0.0098, 0.0149], [1.9251, 1.9102, -4.2522], [3.8255, 3.8282, -8.5193], [-7.6803, 3.8281, 0.0149], [-5.7381, 5.7253, -4.2522], [-3.8342, 3.8359, 0.0075], [-2.873, 6.7084, -4.2521], [-0.0139, 3.8492, -0.0194], [1.946, 5.7529, -4.2522], [-7.6726, 7.6808, 0.0007], [-3.8487, 7.6841, -0.0002], [-0.0006, 7.6695, 0.0075]]}}}, "along c": {"the hops in one period of r²SCAN's route, each in some orientation and sense": [4, 4, 3, 3], "limiting hop": {"r²SCAN": 4, "PBEsol": 4, "RPBE": 4}, "migration barrier, eV": {"r²SCAN": 3.72, "PBEsol": 3.43, "RPBE": 3.33, "spread": "0.39 eV, or 11% of their mean size"}, "form 1 isn't on this route, whose barrier from its own lowest form is, in eV": {"r²SCAN": 3.38, "PBEsol": 3.19, "RPBE": 3.03}, "activation energy, with its formation, eV": {"r²SCAN": 6.63, "PBEsol": 6.22, "RPBE": 5.75, "spread": "0.89 eV, or 14% of their mean size"}, "r²SCAN migration volume": 3.5, "rates": {"r²SCAN unstable mode, i THz": 2.1, "r²SCAN Vineyard prefactor from form 1, in the fixed cell, THz": 160.0, "prefactor with thermal expansion, as used, THz": 450.0, "log10 of the passages over one such saddle each way, per second, over the number of defects in the lowest form": {"100 °C": {"r²SCAN": -35.6, "PBEsol": -31.7, "RPBE": -30.3, "spread": 5.3}, "300 °C": {"r²SCAN": -18.0, "PBEsol": -15.5, "RPBE": -14.6, "spread": 3.4}, "400 °C": {"r²SCAN": -13.2, "PBEsol": -11.0, "RPBE": -10.2, "spread": 3.0}}}, "log10 of the defect's own diffusion coefficient at 300 °C, in cm²/s": {"r²SCAN": -32.8, "PBEsol": -30.3, "RPBE": -29.4}, "limiting saddle, in r²SCAN": {"moving atoms": [{"element": "Ta", "off the straight line": 0.09, "neighbours": {"Al": "2 at 2.56, 1 at 2.60, 1 at 2.61, 1 at 3.02, 1 at 3.05", "Ta": "1 at 3.03"}}], "structure": {"elements, in order": "Al80Ta26", "positions": [[-3.9667, 7.5991, -4.2358], [-3.9894, -1.9345, -6.4471], [0.1486, 7.5553, -4.1186], [1.9451, 7.6348, -6.364], [0.1911, -1.8643, -6.505], [-7.6824, 7.6587, -4.2521], [-5.8479, 7.6437, -6.3527], [-7.6852, -1.8971, -6.4155], [-5.7603, 9.6013, 0.0025], [-3.876, 9.5866, -2.1381], [-5.7502, 0.0197, -2.1364], [-3.7235, -0.1121, -4.2861], [-1.9156, -0.1032, -6.3911], [-3.8171, 1.8955, -6.3614], [-1.9167, 9.5927, -0.0845], [0.0353, 9.5837, -2.1397], [-1.9198, 0.0413, -2.1287], [-0.1289, -0.12, -4.2851], [1.9443, 0.0566, -6.3935], [-0.0262, 1.8988, -6.3781], [-9.5854, 9.6, 0.0159], [-7.6769, 9.6025, -2.1178], [-9.5963, 0.0198, -2.1383], [-7.6767, 0.0116, -4.2559], [-5.7718, 0.0292, -6.3926], [-7.6633, 1.9514, -6.3898], [-1.9988, 5.9212, -8.4382], [-0.0003, 5.7623, -10.6107], [-1.8878, -3.8096, -10.6077], [-5.7452, 1.9187, 0.0199], [-3.8446, 1.9184, -2.1421], [-5.7558, 3.8135, -2.1191], [-3.8489, 3.8242, -4.2867], [-1.9141, 3.8563, -6.3814], [-3.7802, 5.854, -6.3189], [1.9111, 5.7562, -8.4903], [3.8339, 5.743, -10.6306], [1.9285, -3.8256, -10.6489], [-1.9195, 1.9235, -0.011], [0.0104, 1.9198, -2.1401], [-1.9238, 3.8198, -2.123], [0.0018, 3.8287, -4.2797], [1.8676, 3.8595, -6.3858], [-0.1086, 5.9039, -6.3496], [-5.6532, 5.8627, -8.4948], [-3.8306, 5.7524, -10.634], [-5.7778, -3.8351, -10.6467], [-9.5914, 1.9191, 0.0887], [-7.6746, 1.9052, -2.1185], [-9.5797, 3.8098, -2.1163], [-7.6694, 3.7884, -4.2558], [-5.723, 3.856, -6.3948], [-7.6774, 5.7064, -6.3909], [-2.0238, -2.0894, -8.2413], [-0.0048, -1.9013, -10.6116], [-1.9143, -0.0057, -10.6032], [-5.757, 5.7557, 0.0176], [-3.8535, 5.7258, -2.1271], [-5.7836, 7.6596, -2.1171], [1.942, -1.8917, -8.5656], [3.8392, -1.8988, -10.6435], [1.9238, 0.0178, -10.6461], [-1.9167, 5.7552, -0.0162], [0.0206, 5.7071, -2.1147], [-1.9242, 7.6595, -2.185], [-5.6984, -1.9866, -8.5394], [-3.821, -1.8971, -10.6169], [-5.761, 0.0107, -10.6325], [-9.5855, 5.7553, 0.0339], [-7.6737, 5.7286, -2.1101], [-9.5474, 7.6498, -2.1033], [-1.9161, 1.9265, -8.4837], [-0.0095, 1.935, -10.6279], [-1.9088, 3.8606, -10.6056], [1.9118, 1.9438, -8.5107], [3.8406, 1.9403, -10.6459], [1.915, 3.8477, -10.6362], [-5.7426, 1.9397, -8.5115], [-3.8277, 1.9347, -10.6375], [-5.7559, 3.8507, -10.6272], [0.0394, -3.8058, -8.4946], [3.8415, -3.8387, -8.5234], [-5.7795, -1.9113, -4.2553], [-3.8514, 0.0034, -8.526], [-1.8581, -2.9667, -5.3526], [0.0058, 0.0176, -8.5316], [1.9192, -1.914, -4.2548], [3.8482, 0.0183, -8.5234], [-7.6739, 0.0184, 0.0191], [-5.7405, 1.8997, -4.2524], [-3.8199, 3.8851, -8.4973], [-3.8281, -0.0068, -0.0266], [-1.9177, 1.9128, -4.2443], [-0.0229, 3.8713, -8.5009], [-0.0046, -0.0009, -0.0157], [1.8974, 1.9017, -4.2544], [3.8481, 3.8525, -8.5229], [-7.673, 3.8264, 0.029], [-5.7967, 5.7193, -4.2552], [-3.8361, 3.8436, -0.0045], [-1.9304, 5.7283, -4.2245], [0.0063, 3.8353, 0.0111], [1.9682, 5.6974, -4.2343], [-7.6699, 7.6796, 0.0032], [-3.8309, 7.6863, -0.0406], [-0.0069, 7.6853, -0.0423]]}}}}, "for reference, copper's vacancy, calculated alike": {"migration barrier, eV": {"r²SCAN": 0.81, "PBEsol": 0.82, "RPBE": 0.69}, "activation energy, with its formation, eV": {"r²SCAN": 1.96, "PBEsol": 2.07, "RPBE": 1.68}}, "doubts": ["Some of these results are doubtful; see the notes after them."], "notes_on_the_results": {"doubts": ["The potential's search left paths untried or unsettled that might be lower along c."]}, "run_times": ["r²SCAN relaxation of the crystal, and its stresses in each functional, in our DFT code (4 atoms): 84 s on 16 vCPUs (AMD EPYC).", "r²SCAN relaxation in our DFT code (108 atoms): 21 s on 16 vCPUs (AMD EPYC).", "r²SCAN single point, with a search for lower electronic states, in our DFT code (108 atoms): 324 s on 16 vCPUs (AMD EPYC).", "PBEsol single point, with a search for lower electronic states, in our DFT code (108 atoms): 162 s on 16 vCPUs (AMD EPYC).", "RPBE single point, with a search for lower electronic states, in our DFT code (108 atoms): 166 s on 16 vCPUs (AMD EPYC).", "r²SCAN vibrations in our DFT code, 5 runs (106 to 108 atoms): 13 to 506 s each on one H200.", "search for forms and paths on a learned potential (106 atoms): 7,005 s on 16 vCPUs (AMD EPYC).", "r²SCAN single points on proposed structures in our DFT code, 6 runs (106 atoms): 12 to 17 s each on one H200.", "r²SCAN relaxation in our DFT code, 6 runs (106 atoms): 8 to 13 s each on one H200.", "r²SCAN climbing-image elastic band in our DFT code, 5 runs (106 atoms): 18 to 24 s each on one H200.", "r²SCAN single point, with a search for lower electronic states, in our DFT code, 10 runs (106 atoms): 16 to 30 s each on one H200.", "PBEsol single point, with a search for lower electronic states, in our DFT code, 10 runs (106 atoms): 12 to 21 s each on one H200.", "RPBE single point, with a search for lower electronic states, in our DFT code, 10 runs (106 atoms): 12 to 19 s each on one H200."]}